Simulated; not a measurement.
{"formula": "RbLiMgPo2", "space_group": "I-4m2", "property": "band gap", "method": {"name": "HSE06, without phonons or spin–orbit coupling, but for the values that name the coupling", "program": "dft", "known_error": "We have no test against measurement on compounds of Po or At, and in our tests on 56 of Tl, Pb or Bi, HSE06 without spin–orbit coupling missed the measured gap by 0.5 eV on average, and was usually too wide."}, "notes": ["HSE06's band edges were sought on its k-mesh, at points where the ground state's bands lie at or near their edges, and where its own levels pointed to a narrower gap. So a place that symmetry doesn't fix is usually taken from those bands, and is only rough.", "The change that spin–orbit coupling makes to the gap is from HSE06 made self-consistent with it.", "In our tests on 16 gaps under 4 eV, HSE06 with the coupling was 0.2 eV narrower than measured on average, and it can be 1 eV narrower in an ionic crystal.", "Coordinates of k are in the reciprocal axes of the conventional cell.", "The remaining notes are on the crystal's structure and ground state.", "Nearly all the compounds of Po from which the hull is built are copies of like elements' compounds, so a missing competing phase is likelier than usual."], "structure": {"cell": {"a": 4.662, "c": 15.455}, "sites": [["Rb", "2a", 0, 0, 0], ["Li", "2c", 0, 0.5, 0.25], ["Mg", "2d", 0, 0.5, 0.75], ["Po", "4e", 0, 0, 0.3611]], "relaxed_in": "r²SCAN+rVV10", "starting_structure": "a guess, made by putting other elements into another crystal's structure, with its cell estimated from like compounds, by learned potentials and a fit to DFT's volumes"}, "values": {"band_gap_eV": 2.01, "gap_type": "indirect", "valence_top_at": "near k = (0.14, 0.14, 0)", "conduction_bottom_at": "Γ", "least_direct_gap_eV": 2.09, "least_direct_gap_at": "Γ", "band_gap_with_spin_orbit_eV": 1.38, "gap_type_with_spin_orbit": "direct, or nearly so", "least_direct_gap_with_spin_orbit_eV": 1.38}, "ground_state": {"method": "r²SCAN+rVV10", "program": "dft", "energy_above_hull_meV_per_atom": 0, "band_gap_eV": 1.87, "band_gap_with_spin_orbit_eV": 1.32, "magnetic_order": "none"}, "notes_on_the_results": {"notes": ["At their nearest, the two edges' k-points lie 0.26 Å⁻¹ apart."]}, "run_times": {"this_property": ["HSE06 single point with band energies, 2 runs (5 atoms): 17 s (32 k-points, bands at 2 k-points) and 41 s (75 k-points, bands at 4 k-points) on 16 vCPUs (Intel Xeon).", "HSE06+SOC single point with band energies (5 atoms, 32 k-points, bands at 2 k-points): 1.9 min on 16 vCPUs (Intel Xeon).", "Together these used 46 vCPU-minutes."]}}